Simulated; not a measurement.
{"formula": "Fr3RbTe2", "space_group": "P-4m2", "property": "effective masses", "method": {"name": "r²SCAN+rVV10 without spin–orbit coupling or phonons, as the bare bands' conductivity masses, averaged over each edge's carriers at 300 K", "program": "The DFT code and BoltzTraP2 26.3.1", "known_error": "In our tests against HSE06 with spin–orbit coupling, r²SCAN's mean masses were 8% off for the electrons of 12 semiconductors and 13% off for the holes of nine, which were mostly too light."}, "notes": ["A carrier's mass is the harmonic mean over directions.", "The distance to the next band is the least at one k-point, among the states within 0.1 eV of the edge.", "Spin–orbit coupling on its heavy atoms can change the masses markedly.", "The remaining notes are on the crystal's structure and ground state.", "Nearly all the compounds of Fr from which the hull is built are copies of like elements' compounds, so a missing competing phase is likelier than usual.", "The gap in r²SCAN+rVV10 is typically 20 to 30% too narrow, by our tests."], "structure": {"cell": {"a": 6.288, "c": 8.882}, "sites": [["Fr", "1a", 0, 0, 0], ["Fr", "1b", 0.5, 0.5, 0], ["Fr", "1c", 0.5, 0.5, 0.5], ["Rb", "1d", 0, 0, 0.5], ["Te", "2g", 0, 0.5, 0.2584]], "relaxed_in": "r²SCAN+rVV10", "starting_structure": "a guess, made by putting other elements into another crystal's structure, with its cell estimated from like compounds, by learned potentials and a fit to DFT's volumes"}, "values": {"electron_mass_mₑ": 0.29, "electron_density_of_states_mass_mₑ": 0.29, "effective_density_of_conduction_states_at_300_K_per_cm3": 3.8e+18, "conduction_bottom_at": "Γ", "distance_to_the_next_conduction_band_eV": 0.91, "hole_mass_mₑ": 2.2, "hole_masses_by_direction_mₑ": {"in the ab plane": 3.1, "along c": 1.4}, "hole_density_of_states_mass_mₑ": 2.2, "effective_density_of_valence_states_at_300_K_per_cm3": 8.4e+19, "valence_top_at": "M", "distance_to_the_next_valence_band_eV": 0.01}, "ground_state": {"method": "r²SCAN+rVV10", "program": "dft", "energy_above_hull_meV_per_atom": 46, "magnetic_order": "none"}, "run_times": {"this_property": ["r²SCAN+rVV10 single point with band energies, 2 runs (6 atoms, 36 k-points): 39 s (bands at 24 k-points) and 44 s (bands at 39 k-points) on 4 vCPUs (Intel Xeon).", "r²SCAN+rVV10 single point with band energies, 4 runs (6 atoms, 36 k-points): from 11 s (bands at 97 k-points) to 82 s (bands at 320 k-points) on 16 vCPUs, summing to 2.9 min.", "BoltzTraP2, band interpolation and Boltzmann transport (6 atoms, 5 bands, 265 irreducible k-points): 7 s on 4 vCPUs (Intel Xeon).", "Together these used 52 vCPU-minutes."]}}